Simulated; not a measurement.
{"series": "Diffusion of S along grain boundaries of Co (hcp)", "what_changes": "the boundary", "about": "These values are gathered from the members' own records, and the series may have further members that aren't given here. A pair of members is compared in the methods that have both. The methods disagree on it if two put it in opposite orders, each by more than any stated margin, and it's otherwise too close to tell if one is within that margin. Signs are counted likewise. A percentage is null where the mean size is within the margin. Agreement between methods doesn't show that they're right.", "quantities": [{"quantity": "activation energy in the easiest direction, in eV", "methods_and_checks": ["Each activation energy counts from the lowest state in its own cell, so a boundary that binds the mover can have a higher one than the crystal and still carry more. H, B, C, N and O were made to travel only as interstitials. This sort missed its lab check, of activation energies in metals. Differences between guests in one metal were off by 0.41 eV, or 148% of their measured size. Differences between metals' self-diffusion were off by 0.50 eV, or 54% of their measured size. Most guests' measurements are of the triple product, which includes segregation, and were compared with the route's top over the guest in the perfect crystal. The median of three of our higher-energy boundaries stood for a polycrystal. Each was taken in its easiest direction, though a real polycrystal needs the harder ones too."], "members": [{"member": "(10-11)[1-210] symmetric tilt boundary"}, {"member": "(10-13)[1-210] symmetric tilt boundary"}, {"member": "(10-12)[1-210] symmetric tilt boundary"}, {"member": "(11-22)[1-100] symmetric tilt boundary"}, {"member": "Σ7 (21-30)[0001] symmetric tilt boundary"}]}, {"quantity": "segregation energy of the lowest state, in eV (negative where it's bound)", "methods_and_checks": ["Each activation energy counts from the lowest state in its own cell, so a boundary that binds the mover can have a higher one than the crystal and still carry more. H, B, C, N and O were made to travel only as interstitials. This sort missed its lab check, of activation energies in metals. Differences between guests in one metal were off by 0.41 eV, or 148% of their measured size. Differences between metals' self-diffusion were off by 0.50 eV, or 54% of their measured size. Most guests' measurements are of the triple product, which includes segregation, and were compared with the route's top over the guest in the perfect crystal. The median of three of our higher-energy boundaries stood for a polycrystal. Each was taken in its easiest direction, though a real polycrystal needs the harder ones too."], "members": [{"member": "(10-11)[1-210] symmetric tilt boundary"}, {"member": "(10-13)[1-210] symmetric tilt boundary"}, {"member": "(10-12)[1-210] symmetric tilt boundary"}, {"member": "(11-22)[1-100] symmetric tilt boundary"}, {"member": "Σ7 (21-30)[0001] symmetric tilt boundary"}]}, {"quantity": "activation energy in the easiest direction less the perfect crystal's, in eV", "methods_and_checks": ["Each activation energy counts from the lowest state in its own cell, so a boundary that binds the mover can have a higher one than the crystal and still carry more. H, B, C, N and O were made to travel only as interstitials. This sort missed its lab check, of activation energies in metals. Differences between guests in one metal were off by 0.41 eV, or 148% of their measured size. Differences between metals' self-diffusion were off by 0.50 eV, or 54% of their measured size. Most guests' measurements are of the triple product, which includes segregation, and were compared with the route's top over the guest in the perfect crystal. The median of three of our higher-energy boundaries stood for a polycrystal. Each was taken in its easiest direction, though a real polycrystal needs the harder ones too."], "members": [{"member": "(10-11)[1-210] symmetric tilt boundary"}, {"member": "(10-13)[1-210] symmetric tilt boundary"}, {"member": "(10-12)[1-210] symmetric tilt boundary"}, {"member": "(11-22)[1-100] symmetric tilt boundary"}, {"member": "Σ7 (21-30)[0001] symmetric tilt boundary"}]}, {"quantity": "activation energy of that mover's dilute flux in the easiest direction less the perfect crystal's, in eV (with the segregation energy counted)", "methods_and_checks": ["Each activation energy counts from the lowest state in its own cell, so a boundary that binds the mover can have a higher one than the crystal and still carry more. H, B, C, N and O were made to travel only as interstitials. This sort missed its lab check, of activation energies in metals. Differences between guests in one metal were off by 0.41 eV, or 148% of their measured size. Differences between metals' self-diffusion were off by 0.50 eV, or 54% of their measured size. Most guests' measurements are of the triple product, which includes segregation, and were compared with the route's top over the guest in the perfect crystal. The median of three of our higher-energy boundaries stood for a polycrystal. Each was taken in its easiest direction, though a real polycrystal needs the harder ones too."], "members": [{"member": "(10-11)[1-210] symmetric tilt boundary"}, {"member": "(10-13)[1-210] symmetric tilt boundary"}, {"member": "(10-12)[1-210] symmetric tilt boundary"}, {"member": "(11-22)[1-100] symmetric tilt boundary"}, {"member": "Σ7 (21-30)[0001] symmetric tilt boundary"}]}]}